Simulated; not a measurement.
{"formula": "BaSrTi2O6", "space_group": "Fm-3m", "property": "relaxed structure and ground state", "method": {"name": "r²SCAN+D3", "program": "dft", "in_general": "The crystal is relaxed with density functional theory in a plane-wave PAW code, using r²SCAN+D3, with spin. That is r²SCAN, a meta-GGA functional, with the D3(BJ) correction for dispersion forces. DFT starts from a learned potential's guess (PET-MAD or PET-OMat) where that lies near the starting structure, and from the starting structure too where the guess goes far. A few collinear magnetic orders are tried wherever a moment survives, and the relaxation keeps the starting symmetry unless such an order lowers it. All this is at 0 K, for perfectly ordered crystals, without zero-point energy, spin–orbit coupling or a Hubbard U. D3 adds an attraction between pairs of atoms, whose strength goes by their elements and their numbers of neighbours. It is used with Becke–Johnson damping and without its three-body term. D4 has one, but its pair terms differ too, since they depend on charges and have other fitted numbers. In the binding between layers, chains or molecules, that difference outweighed the triples in about half of 38 crystals that we compared. For some elements the pairs' strength can change abruptly with the number of neighbours, which put steps of up to 75 meV per atom in the energies of their measured crystals as we scaled the cells. Such steps turned up with Cr, Mn, Fe, Co, Ni, Ge, Mo, Tc, Ru, Pd, In, Sn, W, Re, Tl and Pb, though seldom with some of them.", "caveats": ["The real crystal has Ba and Sr at random. This is an ordered cubic model of it, in which they alternate."]}, "structure": {"cell": {"a": 7.88}, "sites": [["Ba", "4a", 0, 0, 0], ["Sr", "4b", 0.5, 0.5, 0.5], ["Ti", "8c", 0.25, 0.25, 0.25], ["O", "24d", 0, 0.25, 0.25]], "relaxed_in": "r²SCAN+D3", "starting_structure": "a guess, made by putting Sr on some of the Ba sites of a supercell of BaTiO3", "before_relaxation": {"space_group": "Fm-3m", "cell": {"a": 7.899}, "sites": [["Ba", "4a", 0, 0, 0], ["Sr", "4b", 0.5, 0.5, 0.5], ["Ti", "8c", 0.25, 0.25, 0.25], ["O", "24d", 0, 0.25, 0.25]]}}, "values": {"volume_Å3_per_atom": 12.23, "density_g_per_cm3": 5.66, "formation_energy_eV_per_atom": -3.469, "band_gap_eV": 2.24, "least_direct_gap_eV": 2.24, "magnetic_order": "none"}, "notes_on_the_results": {"notes": ["Relaxed BaSrTi₂O₆: space group Fm-3m, 10 atoms in the primitive cell, 12.23 Å³ per atom, 5.66 g/cm³", "Neighbours: Ba has 12 O at 2.79 Å [BaO₁₂ cuboctahedron]. Sr has 12 O at 2.79 Å [SrO₁₂ cuboctahedron]. Ti has 6 O at 1.97 Å [TiO₆ octahedron]. O has 2 Ti at 1.97 Å (180° apart), 2 Ba at 2.79 Å and 2 Sr at 2.79 Å. The shortest Ba–Ti distance is 3.41 Å, Sr–Ti 3.41 Å, Ba–Sr 3.94 Å and Ti–Ti 3.94 Å.", "Formation energy: −3.469 eV per atom, from bcc Ba (space group Im-3m), fcc Sr (space group Fm-3m, ferromagnetic in r²SCAN+D3, unlike the real metal; the moments lower it by about 8 meV per atom), ω-Ti (space group P6/mmm; r²SCAN+D3 puts this form 22 meV per atom lower than hcp Ti) and O₂ molecules.", "Magnetism: no moments survive from a start with parallel spins.", "Band gap (r²SCAN+D3): 2.24 eV, direct, at Γ."]}, "run_times": {"this_calculation": ["The learned potential PET-MAD, first guess at the structure, which DFT may not use (10 atoms): 14 s on 4 vCPUs (AMD EPYC).", "r²SCAN+D3 single point, 2 runs (10 atoms): 6 s (4×4×4 k-mesh, spin-polarised) and 6 s (7×7×7 k-mesh) on 4 vCPUs (Intel Xeon).", "r²SCAN+D3 relaxation (10 atoms, 4×4×4 k-mesh, 5 steps): 7 s on 4 vCPUs (Intel Xeon).", "r²SCAN+D3 single point with band energies, 2 runs (10 atoms, 4×4×4 k-mesh): 4 s (bands at 2 k-points) and 7 s (bands at 32 k-points) on 4 vCPUs (Intel Xeon).", "s-dftd3, D3 dispersion energies at several volumes (10 atoms): 2 s on 4 vCPUs (AMD EPYC).", "Together these used 3.1 vCPU-minutes."]}}